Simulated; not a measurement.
{"film": "amorphous InGaZnO₄ of low density (5.53 g/cm³)", "defect": "one H in an oxygen vacancy", "series": "Single H atoms in oxygen vacancies in amorphous InGaZnO₄ of low density (5.53 g/cm³), from site to site", "method": "Plane-wave PAW DFT in our DFT code, at the one k-point (¼, ¼, ¼) and at the film's own fixed lattice. r²SCAN found the structures, with the middle of a smooth cutoff at 330 eV in the searches and then at 540 eV. HSE06, DD-PBE0 and HISS are single points at those structures, at 510 eV. DD-PBE0 has 1/ε∞ = 0.292 of exact exchange, by the film's calculated ε∞, and HISS is a double range-separated hybrid. An even number of electrons was relaxed without spin, and then tested for a lower magnetic state in r²SCAN, but in the hybrids only at saddles with a narrow gap. \"HSE06, relaxed\" is no single point, but has each structure converged again in HSE06. At each charge DFT relaxed starting structures about the site, and for a full shell that stayed there a learned potential proposed more. The lowest form at the site was taken, which needn't be the lowest in the cell. Where hops were searched, it then settled, step by step, into any lower minimum that it reaches with its electrons kept, either over less than 0.2 eV or, if that minimum is no hop away, by a way no higher than its lowest hop. Values are for the settled form unless they say otherwise. Only forms with the H on metal were searched, and a hydroxyl beside trapped electrons may lie lower. Further electrons count as the defect's if a metal within 4.2 Å of the H has a good share of them, so their trap may be a new bond beside it. Some starts at −1 moved metals or an O by 1 to 3 Å to make room for one, and how fast such a form arises is unknown. The learned potential followed up only the first round of those starts, and only where that gave a new or lower form. A hop moves an O or H by over 1.5 Å to another site, or changes what an H is bonded to. It keeps any trapped electrons at every minimum and saddle on its way, and in r²SCAN has a barrier back of at least 0.15 eV. Its barrier is r²SCAN's highest saddle over the start, with no zero-point energy or correction for images. Where it has several, those within 0.1 eV of that one were tested too, and some lower ones, as where its prefactor is large. Its rate adds the waiting time over any of them that lengthens the wait by a quarter or more in some method. An untested one may still be the slowest. A rate is along that one way, and counts no time in any minimum but the start. A hop's end may fall further. A single hop may be undone, so these aren't the activation energies of diffusion. Climbing-image nudged elastic bands (NEBs) ran towards the likeliest neighbouring minima. A saddle was sought at each hump, and any that converged was relaxed down both sides, until saddles, or NEBs with no hump, joined the two ends, or a few rounds had run. The lowest hops found are given, with each sort of end in turn. Rates are from harmonic transition-state theory with quantum modes and no thermal expansion, times Skodje and Truhlar's tunnelling factor for a parabolic barrier. A prefactor is one saddle's rate divided by exp(−barrier/kT), so it includes the zero-point energy, which the barrier leaves out. Every method's rate has r²SCAN's prefactor, in which any other mode within 15 cm⁻¹ of zero counts as 15. The modes are the whole cell's, at the lower cutoff. Structures and charges are r²SCAN's. In, Ga and Zn count as bonded to O within 2.65, 2.35 and 2.5 Å, and to H within 2.45, 2.2 and 2.25. A bond to O is broken or made if it passes that by 0.15 Å on both sides. Coordinates are in Å from the O, the vacant site, the H or the middle of two H.", "film's_making": "The film is modelled by 8 cubic, periodic and stoichiometric cells of 168 atoms, with no surface and no hydrogen of their own. A learned potential cooled each from a melt, at 10 K/ps from 1,900 to 700 K, in a swollen box that it then released, which left it less dense, with wider voids. r²SCAN relaxed the cells to zero pressure, though a cube keeps a shear stress of about 1 GPa, and aged them: it put a vacancy (neutral, and +2) or a proton at each O, or a hydride beside each metal atom, relaxed, undid that and relaxed again, and kept any form that was over 0.04 eV lower with no O–O or metal–metal bond. A wider search can still find lower ones. A sputtered or ALD film isn't made so, and its structure may differ.", "known_errors": "At 34 sites r²SCAN's search was repeated with twice the effort and another seed. Of their 50 lowest barriers, 37 stayed within 0.05 eV. The rest moved by a median of 24%, and three several-fold, mostly as the defect began in another form. At the full cutoff and with opposite finite differences, 12 hops' r²SCAN prefactors moved by 0.08 of a decade (root mean square; 20%), but the harmonic approximation itself wasn't tested. Converged again in cells eight times as large, in r²SCAN at the lower cutoff, 61 barriers moved by 0.10 eV (root mean square; 12% of their mean), and most where the defect rearranges the film widely. Nine more had saddles whose filled level lay over r²SCAN's conduction edge or within 0.3 eV of it, and at least four of those ionised. Even with their electrons kept at the defect, the nine fell by 25% on average (17% in HSE06 at those structures), and two by over 75%. At the same structures, 31 r²SCAN barriers differed in VASP by 0.05 eV (root mean square; 6%). Against the RPA at the same structures, 36 barriers of defects with H were on average 12% lower in r²SCAN, and 7 to 8% in HSE06 and DD-PBE0, while HISS's scattered by 12%. For 24 of bare vacancies, the root mean square difference was 5% in HSE06 and DD-PBE0, 10% in r²SCAN and 14% in HISS.", "lab_check": "We found no measured barrier or rate that is known to be this defect's, so these values are unchecked. Models of films' anneals and transistors' drift that were built on like calculations have missed their tests against measurements.", "cell": {"atoms": "In24 Ga24 Zn24 O96", "side_Å": 13.14, "film's_density_g/cm³": 5.53}, "site": "cell 7, site 147 (GaZn2), an O that was chosen at random, apart from its cell's others", "charges": [{"charge": "+1", "start": {"vacant_O_site_in_the_perfect_film": {"its_metals_(and_how_many_O_each_has)": "Ga at 1.82 Å (4 O), Zn at 1.87 Å (4 O), Zn at 1.98 Å (4 O)", "Bader_charge_e": -1.29, "electron's_potential_energy_over_the_mean_at_O_eV": 0.23}, "hydrogen_is": "H on metal", "hydrogen": [{"nearest_O_Å": 2.803, "its_metals": "Zn at 1.66 Å (3 O), Ga at 1.67 Å (3 O)", "Bader_charge_e": -0.41}]}, "search": "36 relaxations at neighbouring places, 15 NEBs and 14 saddles", "hops": [{"hop": "from H on metal to a hydroxyl", "saddles_on_the_way": 1, "H_moves_Å": [2.17], "film's_change": {"furthest_move": "O by 0.84 Å", "move_over_0.5_Å": "1 O and 1 In", "bonds_broken": "2 Zn–O", "bonds_made": "1 In–O, 1 Ga–O and 1 Zn–O"}, "saddle": {"its_unstable_mode_moves_most": "H", "hydrogen": [{"nearest_O_Å": 1.5, "its_metals": "Ga at 1.95 Å (3 O), Zn at 2.10 Å (3 O)", "Bader_charge_e": 0.04}], "atoms_within_3.5_Å_of_the_moving_H_xyz": "H 0.00 0.00 0.00; O 1.15 0.95 -0.12; Ga -1.41 0.18 1.34; Zn -1.19 -1.66 -0.49; O -0.38 1.47 2.13; Ga 0.56 2.50 0.85; Zn 2.69 0.13 0.75; O -0.84 3.01 -0.18; Zn 1.58 2.14 -1.70; O -2.92 1.17 0.60; O 0.36 -0.39 -3.16; O 2.85 -1.66 -0.14", "imaginary_wavenumber_cm⁻¹": 1305}, "end": {"hydrogen_is": "a hydroxyl", "hydrogen": [{"nearest_O_Å": 0.973, "next_O_Å": 2.72, "between_those_O_Å": 3.44, "nearest_O's_metals": "Zn at 1.99 Å (4 O), Ga at 2.05 Å (5 O), Zn at 2.11 Å (5 O)", "Bader_charge_e": 0.59}], "trapped_electrons": {"of_the_highest_filled_level": "Zn with 3 O has 24% (and gains 0.52 e), Ga with 3 O has 21% (and gains 0.64 e)", "closest_of_those_metals": "Zn–Ga at 2.43 Å, against 3.07 in the perfect film"}}, "end_over_the_start_eV": {"r²SCAN": -0.17, "HSE06": -0.11, "DD-PBE0": -0.04, "HISS": 0.14, "HSE06, relaxed": -0.13}, "barrier_eV": {"r²SCAN": 1.15, "HSE06": 1.26, "DD-PBE0": 1.35, "HISS": 1.6, "HSE06, relaxed": 1.26}, "barrier's_range_across_methods": {"eV": 0.45, "percent_of_their_mean": 34}, "zero-point_change_eV": -0.15, "rates": {"100 °C": {"prefactor_THz": 4900.0, "log10_of_the_rate_per_second": {"r²SCAN": 0.2, "HSE06": -1.3, "DD-PBE0": -2.5, "HISS": -5.9, "HSE06, relaxed": -1.3}, "range_in_decades": 6.1, "H's_rate_over_D's": 5.0}, "250 °C": {"prefactor_THz": 990.0, "log10_of_the_rate_per_second": {"r²SCAN": 3.9, "HSE06": 2.9, "DD-PBE0": 2.0, "HISS": -0.4, "HSE06, relaxed": 2.9}, "range_in_decades": 4.4, "H's_rate_over_D's": 2.5}, "400 °C": {"prefactor_THz": 540.0, "log10_of_the_rate_per_second": {"r²SCAN": 6.1, "HSE06": 5.3, "DD-PBE0": 4.6, "HISS": 2.7, "HSE06, relaxed": 5.3}, "range_in_decades": 3.4, "H's_rate_over_D's": 2.0}}}, {"hop": "from H on metal to a hydroxyl", "saddles_on_the_way": 1, "H_moves_Å": [2.41], "film's_change": {"furthest_move": "Ga by 0.95 Å", "move_over_0.5_Å": "1 Ga", "bonds_broken": "1 Ga–O", "bonds_made": "1 Ga–O"}, "saddle": {"its_unstable_mode_moves_most": "H", "hydrogen": [{"nearest_O_Å": 1.43, "next_O_Å": 2.46, "between_those_O_Å": 2.75, "nearest_O's_metals": "Ga at 1.86 Å (4 O), Ga at 1.97 Å (4 O), In at 2.38 Å (6 O)", "its_metals": "Ga at 1.85 Å (3 O), Zn at 1.98 Å (3 O)", "Bader_charge_e": 0.05}], "atoms_within_3.5_Å_of_the_moving_H_xyz": "H 0.00 0.00 0.00; O 0.47 -0.70 1.16; Ga -0.98 1.57 -0.02; Zn -0.75 -0.37 -1.80; O -0.07 -2.21 -1.07; O -1.85 0.87 1.44; Ga 0.98 -2.44 0.39; Ga 1.84 0.10 2.12; O 0.13 2.85 0.70; In -1.29 -0.69 2.76; O -2.84 -0.50 -1.56; O -2.29 -2.13 1.51; O 3.27 0.61 1.04", "imaginary_wavenumber_cm⁻¹": 1262}, "end": {"hydrogen_is": "a hydroxyl", "hydrogen": [{"nearest_O_Å": 0.972, "next_O_Å": 2.21, "between_those_O_Å": 2.85, "nearest_O's_metals": "Ga at 1.84 Å (4 O), In at 2.24 Å (6 O)", "Bader_charge_e": 0.59}], "trapped_electrons": {"of_the_highest_filled_level": "Zn with 2 O has 23% (and gains 0.54 e), Ga with 3 O has 19% (and gains 0.65 e)", "closest_of_those_metals": "Zn–Ga at 2.45 Å, against 3.07 in the perfect film"}}, "end_over_the_start_eV": {"r²SCAN": 0.15, "HSE06": 0.01, "DD-PBE0": 0.01, "HISS": 0.03, "HSE06, relaxed": 0.02}, "barrier_eV": {"r²SCAN": 1.3, "HSE06": 1.34, "DD-PBE0": 1.39, "HISS": 1.54, "HSE06, relaxed": 1.33}, "barrier's_range_across_methods": {"eV": 0.24, "percent_of_their_mean": 17}, "zero-point_change_eV": -0.08, "rates": {"100 °C": {"prefactor_THz": 410.0, "log10_of_the_rate_per_second": {"r²SCAN": -3.0, "HSE06": -3.4, "DD-PBE0": -4.2, "HISS": -6.2, "HSE06, relaxed": -3.4}, "range_in_decades": 3.3, "H's_rate_over_D's": 4.1}, "250 °C": {"prefactor_THz": 130.0, "log10_of_the_rate_per_second": {"r²SCAN": 1.6, "HSE06": 1.2, "DD-PBE0": 0.7, "HISS": -0.8, "HSE06, relaxed": 1.3}, "range_in_decades": 2.3, "H's_rate_over_D's": 2.3}, "400 °C": {"prefactor_THz": 80.0, "log10_of_the_rate_per_second": {"r²SCAN": 4.2, "HSE06": 3.9, "DD-PBE0": 3.5, "HISS": 2.4, "HSE06, relaxed": 3.9}, "range_in_decades": 1.8, "H's_rate_over_D's": 1.9}}}, {"hop": "from H on metal to a hydroxyl", "saddles_on_the_way": 1, "H_moves_Å": [2.44], "film's_change": {"furthest_move": "Ga by 1.01 Å", "move_over_0.5_Å": "1 Ga and 2 O", "bonds_broken": "1 Ga–O", "bonds_made": "1 Ga–O"}, "saddle": {"its_unstable_mode_moves_most": "H", "hydrogen": [{"nearest_O_Å": 1.528, "its_metals": "Ga at 1.79 Å (3 O), Zn at 1.92 Å (3 O)", "Bader_charge_e": -0.03}], "atoms_within_3.5_Å_of_the_moving_H_xyz": "H 0.00 0.00 0.00; O -1.13 1.02 0.14; Ga 0.87 -0.47 1.50; Zn 0.40 -1.73 -0.74; O -1.60 -2.04 -0.38; O -0.48 -0.71 2.68; In -2.82 -0.18 0.04; O 1.77 1.04 1.98; Ga -0.75 2.82 0.28; O 0.98 2.82 -0.37; Ga 2.31 2.25 0.70", "imaginary_wavenumber_cm⁻¹": 1144}, "end": {"hydrogen_is": "a hydroxyl", "hydrogen": [{"nearest_O_Å": 0.97, "next_O_Å": 2.39, "between_those_O_Å": 2.73, "nearest_O's_metals": "Ga at 1.93 Å (4 O), In at 2.17 Å (5 O)", "Bader_charge_e": 0.58}], "trapped_electrons": {"of_the_highest_filled_level": "Ga with 3 O has 21% (and gains 0.73 e), Zn with 3 O has 21% (and gains 0.46 e)", "closest_of_those_metals": "Ga–Zn at 2.41 Å, against 3.07 in the perfect film"}}, "end_over_the_start_eV": {"r²SCAN": 0.13, "HSE06": 0.1, "DD-PBE0": 0.13, "HISS": 0.22, "HSE06, relaxed": 0.1}, "barrier_eV": {"r²SCAN": 1.45, "HSE06": 1.5, "DD-PBE0": 1.56, "HISS": 1.7, "HSE06, relaxed": 1.5}, "barrier's_range_across_methods": {"eV": 0.25, "percent_of_their_mean": 16}, "zero-point_change_eV": -0.09, "rates": {"100 °C": {"prefactor_THz": 660.0, "log10_of_the_rate_per_second": {"r²SCAN": -4.8, "HSE06": -5.5, "DD-PBE0": -6.3, "HISS": -8.2, "HSE06, relaxed": -5.4}, "range_in_decades": 3.4, "H's_rate_over_D's": 3.4}, "250 °C": {"prefactor_THz": 240.0, "log10_of_the_rate_per_second": {"r²SCAN": 0.4, "HSE06": -0.1, "DD-PBE0": -0.7, "HISS": -2.0, "HSE06, relaxed": 0.0}, "range_in_decades": 2.4, "H's_rate_over_D's": 2.2}, "400 °C": {"prefactor_THz": 160.0, "log10_of_the_rate_per_second": {"r²SCAN": 3.4, "HSE06": 2.9, "DD-PBE0": 2.5, "HISS": 1.5, "HSE06, relaxed": 3.0}, "range_in_decades": 1.9, "H's_rate_over_D's": 1.8}}}]}], "note_on_the_runs": "A run of rough relaxations has up to four, with the time of all and the steps of the longest.", "run_times": ["rough r²SCAN relaxations of a search, in our DFT code, 9 runs (168 atoms): 365 to 519 s each on 8 vCPUs (AMD EPYC).", "rough r²SCAN bands, with their saddles and descents, in our DFT code, 15 runs (168 atoms): 240 to 1,603 s each on 8 vCPUs (AMD EPYC).", "r²SCAN saddle search and single point, in our DFT code, 3 runs (168 atoms): 245 to 306 s each on 8 vCPUs (AMD EPYC).", "single points in HSE06, DD-PBE0, HISS, with the search for lower states, in our DFT code, 3 runs (168 atoms): 42 to 48 s each on one H200.", "HSE06 saddle search and single point, in our DFT code, 3 runs (168 atoms): 35 to 88 s each on one H200.", "r²SCAN relaxation and single point, in our DFT code, 3 runs (168 atoms): 203 to 353 s each on 8 vCPUs (AMD EPYC).", "single points in HSE06, DD-PBE0, HISS, with the search for lower states, in our DFT code, 3 runs (168 atoms): 43 to 51 s each on one H100.", "HSE06 relaxation and single point, in our DFT code, 3 runs (168 atoms): 25 to 38 s each on one H200.", "the whole cell's rough r²SCAN force constants, by finite differences, in our DFT code, 4 runs (168 atoms): 167 to 183 s each on one H200."]}